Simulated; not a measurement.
{"series": "Adsorption of OHx on hydroxylated anatase TiO₂(001), with 4.7 terminal OH per nm², beyond DFT", "what_changes": "the number of H", "about": "These values are gathered from the members' own records, and the series may have further members that aren't given here. A pair of members is compared in the methods that have both. The methods disagree on it if two put it in opposite orders, each by more than any stated margin, and it's otherwise too close to tell if one is within that margin. Signs are counted likewise. A percentage is null where the mean size is within the margin. Agreement between methods doesn't show that they're right.", "quantities": [{"quantity": "adsorption energy, in eV", "methods_and_checks": ["Plane-wave PAW DFT, with one adsorbate in a periodic slab's cell. A learned potential proposed the poses, r²SCAN+rVV10 relaxed the best, and the other functionals took its lowest structure, which they relaxed again on metals and left as it was elsewhere, so another form may be lower in them. Each value is for the lowest structure found in which the adsorbate stays whole, counted from the clean slab and the free adsorbate, and is negative for binding. A member that reacted in every start, or in effect in its lowest structure, is missing. Reactions weren't searched for and no barrier was calculated, so a member with no remark on a lower product may be only metastable too. Members can also differ in their cell, as each one's coverage shows, and unlike surfaces in their slab's thickness and in how fully they're ended. The methods beyond DFT are single points on r²SCAN+rVV10's structures. The RPA takes the whole slab and PBEsol's orbitals, and rSE adds renormalised single excitations. A CCSD(T)-corrected value is RPA+rSE's on the slab, or failing that r²SCAN+rVV10's, plus CCSD(T)'s difference from it on a capped cluster."], "members": [{"member": "O", "note": "0.8 per nm²; O bonded to the surface's Ti at 2.04 Å, with 1 Ti–O bond of the slab opened, reaching below the outermost atoms; in r²SCAN+rVV10 its class is unchecked against measurements; in RPA+rSE its class is unchecked against measurements", "RPA+rSE": -2.21, "RPA": -1.64, "r²SCAN+rVV10": -2.06, "rev-vdW-DF2": -2.36, "RPBE-D3": -1.86, "HSE06-D3": -1.7, "ωB97M-V": -1.82}, {"member": "H2O", "note": "0.8 per nm²; hydrogen-bonded; in r²SCAN+rVV10 its class is unchecked against measurements; in RPA+rSE its class is unchecked against measurements", "RPA+rSE": -0.67, "RPA": -0.54, "r²SCAN+rVV10": -0.71, "rev-vdW-DF2": -0.67, "RPBE-D3": -0.61, "HSE06-D3": -0.69, "ωB97M-V": -0.6}], "agreement": {"margin": 0.05, "all methods": {"on_each_member's_sign": {"agree": 2, "disagree": 0}, "on_each_pair's_order": {"agree": 1, "disagree": 0}}, "RPA against RPA+rSE": {"on_each_member's_sign": {"agree": 2, "disagree": 0}, "on_each_pair's_order": {"agree": 1, "disagree": 0}, "mean_difference": 0.35, "mean_absolute_difference_as_percent_of_the_mean_size": 24.3, "mean_absolute_difference_in_changes_between_members_as_percent_of_their_mean_size": 28.6}, "r²SCAN+rVV10 against RPA+rSE": {"on_each_member's_sign": {"agree": 2, "disagree": 0}, "on_each_pair's_order": {"agree": 1, "disagree": 0}, "mean_difference": 0.055, "mean_absolute_difference_as_percent_of_the_mean_size": 6.6, "mean_absolute_difference_in_changes_between_members_as_percent_of_their_mean_size": 12.3}, "rev-vdW-DF2 against RPA+rSE": {"on_each_member's_sign": {"agree": 2, "disagree": 0}, "on_each_pair's_order": {"agree": 1, "disagree": 0}, "mean_difference": -0.075, "mean_absolute_difference_as_percent_of_the_mean_size": 5.2, "mean_absolute_difference_in_changes_between_members_as_percent_of_their_mean_size": 9.7}, "RPBE-D3 against RPA+rSE": {"on_each_member's_sign": {"agree": 2, "disagree": 0}, "on_each_pair's_order": {"agree": 1, "disagree": 0}, "mean_difference": 0.205, "mean_absolute_difference_as_percent_of_the_mean_size": 14.2, "mean_absolute_difference_in_changes_between_members_as_percent_of_their_mean_size": 18.8}, "HSE06-D3 against RPA+rSE": {"on_each_member's_sign": {"agree": 2, "disagree": 0}, "on_each_pair's_order": {"agree": 1, "disagree": 0}, "mean_difference": 0.245, "mean_absolute_difference_as_percent_of_the_mean_size": 18.4, "mean_absolute_difference_in_changes_between_members_as_percent_of_their_mean_size": 34.4}, "ωB97M-V against RPA+rSE": {"on_each_member's_sign": {"agree": 2, "disagree": 0}, "on_each_pair's_order": {"agree": 1, "disagree": 0}, "mean_difference": 0.23, "mean_absolute_difference_as_percent_of_the_mean_size": 16.0, "mean_absolute_difference_in_changes_between_members_as_percent_of_their_mean_size": 20.8}}}]}